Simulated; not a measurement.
{"formula": "Pt4ZnSi3", "space_group": "Pm", "property": "Bader charges", "method": {"name": "r²SCAN, with Bader's analysis of the density", "program": "our DFT code", "known_error": "In our tests on over 100 crystals, our DFT code's and VASP's mean charges of an element differed by 0.01 e in the median, and by about 0.3 e at most, in perchlorates, where our DFT code's match a calculation with all the electrons."}, "notes": ["Sites are numbered by element in the order of the structure's list, and are given only where an element's atoms differ by 0.05 e or more.", "A Bader charge is not an oxidation state: in a salt it's usually smaller, and in an alloy it also counts how the atoms share the space.", "Our own script averages the atoms' charges, and gives any maximum of the density on a bond between two like atoms of a non-metal or metalloid to those atoms.", "Electrons between the atoms, as in an electride, count as an atom's unless the density has a maximum there.", "The values leave out spin–orbit coupling."], "values": {"mean_charges_e": {"Pt": -1.1, "Zn": 0.58, "Si": 1.28}, "charges_of_unlike_sites_e": {"Pt1": -1.15, "Pt2": -1.03, "Pt3": -1.2, "Pt4": -1.03, "Si1": 1.4, "Si2": 1.09, "Si3": 1.33}, "mean_basin_volumes_Å3": {"Pt": 19.9, "Zn": 11.0, "Si": 10.0}}, "structure": {"cell": {"a": 5.585, "b": 3.512, "c": 6.149, "beta": 89.82}, "sites": [["Pt", "1a", 0, 0, 0], ["Pt", "1a", 0.4914, 0, 0.0827], ["Pt", "1b", 0.0081, 0.5, 0.5856], ["Pt", "1b", 0.4892, 0.5, 0.461], ["Zn", "1a", 0.6865, 0, 0.7002], ["Si", "1a", 0.1837, 0, 0.3658], ["Si", "1b", 0.3335, 0.5, 0.8478], ["Si", "1b", 0.8153, 0.5, 0.2104]], "relaxed_in": "r²SCAN", "starting_structure": "a guess, made by putting other elements into another crystal's structure, and relaxing or resizing it with learned potentials"}, "ground_state": {"method": "r²SCAN", "program": "our DFT code", "energy_above_hull_meV_per_atom": 0, "magnetic_order": "none"}, "run_times": {"this_property": ["Our DFT code, r²SCAN single point with Bader charges (8 atoms, 672 k-points): 20 s on 16 vCPUs (AMD EPYC)."]}}